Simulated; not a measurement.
{"reaction": "MoOCl3 + SiH(CH3)3 → MoH(O)Cl2 + SiCl(CH3)3", "what": "Exchange of ligands in the gas: Cl on Mo changes places with H on the Si of SiH(CH3)3.", "about": "One reaction of two uncharged molecules in the gas. The first is a precursor for atomic layer or chemical vapour deposition, a fragment of one or the product of its earlier exchanges, and the other a co-reactant, etchant, by-product or radical that it may meet. Such reactions run where doses overlap, and are only analogues of those on a surface. The reaction was listed by rule, so the same pair may react faster in another way, and its molecules may never have been made. Each is taken as a monomer, though some, such as BH3 and many of Al's, dimerise. Formulas show which atoms are joined, and no multiple bonds.", "method": {"program": "PySCF 2.15.1, in Gaussian basis sets with density fitting. Elements beyond Kr have scalar-relativistic core potentials, and lighter ones no relativity.", "search": "The learned potential OrbMol-v2 searched each molecule's shapes, conformers and spins. It sought the path from random guesses with the bonds half made, and by drawing the free molecules together, and followed each saddle down on both sides. Isomers of one complex are taken to interconvert freely.", "structures": "The lowest few forms of each molecule and the lowest path's saddles were relaxed in ωB97X-D3(BJ), in def2-TZVP with def2-SVP on C and H. So were that path's intermediates, and the reactants' complex and the deepest one where the potential binds them by over 34 kJ/mol, in one whole spin. That functional also gave the harmonic vibrations (by finite differences), the dipoles, the Mayer bond orders and the Hirshfeld charges, whose free atoms are spherical, spin-restricted Hartree–Fock ones.", "energies": "Single points on those structures in def2-TZVPD, with no counterpoise correction. ωB97M-V is the main method, and each molecule has the spin that is lowest in it. Open shells are unrestricted, and so is a singlet saddle, pair's complex or molecule with a partly filled d shell, where ωB97X-D3(BJ) finds that lower. Those states were tested for stability only in that functional, from which the others start. The d⁰ molecules of Cr, Ru and Os were tested too, unless a doubt says otherwise, but are taken as open shells only where all four functionals prefer that by 8 kJ/mol or more, since exact exchange favours it. Other singlet molecules are restricted and untested. r²SCAN has no exact exchange, and usually puts barriers too low. Spin–orbit coupling is left out, but for the levels of free O, OH and halogen atoms, which are from separate first-order PBE0 runs in our DFT code.", "CCSD(T)": "On restricted Hartree–Fock orbitals with a frozen core, in def2-TZVPP, plus MP2's change on going to def2-QZVPP. It isn't extrapolated to a complete basis. Transition metals' outer s and p shells, and the d shells of Ga to Br and In to I, are correlated in these valence bases with no counterpoise correction, which overbinds their saddles and complexes (by up to 26 kJ/mol, or 39%, in a few tests in MP2).", "thermal_terms": "Ideal gases at 1 bar, of rigid rotors with unscaled harmonic vibrations, each in one conformer. The entropy of modes under about 100 cm⁻¹ is damped by Grimme's formula. All the methods share these terms.", "rates": "Transition-state theory from the free reactants over each saddle, with Eckart's tunnelling. That is in series with their meeting, as hard spheres 5 Å across, and with the products' parting, by detailed balance with such a meeting (or for a single product, with its falling apart at kT/h). They're forward rates, in the limit of high pressure, with any complex in a steady state. An error of 10 kJ/mol changes one eightfold at 300 °C. The shared entropies' error can be tenfold too, and isn't in the spread."}, "known_errors": ["Against measurements on small molecules, ωB97M-V missed three of our five marks. Its reaction enthalpies are off by 7 kJ/mol on average (8%) in 27 cases with no transition metal, which passed, and by 20 (24%) in 14 with one, which missed. Its 16 rates of abstraction are off threefold on average, which passed. Its 12 other rates are off twentyfold, and their changes between like cases by 106%, which missed. The worst are its only two of transition metals: Ti(NMe2)4 with NH3 is ten million times too slow, for no known reason, and Fe(CO)4 with H2, which changes spin, 20,000 times too fast. Its 20 activation energies are off by 7 kJ/mol (42%), which missed. In that order CCSD(T), which lacks that Ti case, is off by 6%, 16%, elevenfold, eightfold and 21%. Four more cases have no calculated rate. Nearly all the rates are of silanes and germanes, and none is of Mo, W, Ru, Rh or Ir, nor of an exchange between centres, a silylation, an addition to an oxo or a transfer of O.", "In 47 random cases with a rate, most of them small, a separate search from other random starts gave one over ten times higher in 1 (2%), by 300,000 times, and over ten times lower in 2.", "DFT refines only the potential's lowest saddle for a stage, unless that fails. "], "molecules": {"MoOCl3": {"spin": "doublet", "reacting_bonds": ["Mo–Cl 2.24 Å, order 1.09"], "charges_e": ["Mo +0.76"], "dipole_D": 0.93, "symmetry_number": 1}, "SiH(CH3)3": {"spin": "singlet", "reacting_bonds": ["Si–H 1.49 Å, order 0.94"], "charges_e": ["Si +0.36"], "dipole_D": 0.64, "symmetry_number": 3}, "MoH(O)Cl2": {"spin": "doublet", "reacting_bonds": ["Mo–H 1.66 Å, order 0.95"], "charges_e": ["Mo +0.72"], "dipole_D": 0.4, "symmetry_number": 1}, "SiCl(CH3)3": {"spin": "singlet", "reacting_bonds": ["Si–Cl 2.08 Å, order 1.09"], "charges_e": ["Si +0.39"], "dipole_D": 2.32, "symmetry_number": 3}}, "reaction_enthalpy_at_298_K_kJ_mol": {"ωB97M-V": -35.0, "PW6B95-D3(BJ)": -22.3, "PBE0-D3(BJ)": -24.9, "r²SCAN-D4": -17.9, "CCSD(T)": -28.4, "range": "17.1 kJ/mol, 67% of their mean size", "signs": "agree"}, "of_which_zero_point_kJ_mol": -1.3, "reaction_entropy_at_298_K_J_mol_K": -2.4, "ωB97M-V_reaction_free_energy_at_1_bar_kJ_mol": {"100 °C": -34.5, "200 °C": -34.9, "300 °C": -35.4, "400 °C": -36.1}, "paths": [{"whole_spin": "doublet", "tries": 152, "path": "The lowest found. A lower one may exist.", "stages": [{"saddle_between": "the reactants' complex and the products' complex, by descents on the potential, whose saddle is like this one", "imaginary_mode_cm-1": "170i", "enthalpy_over_the_free_reactants_at_298_K_kJ_mol": {"ωB97M-V": 15.6, "PW6B95-D3(BJ)": 16.7, "PBE0-D3(BJ)": 9.9, "r²SCAN-D4": 19.6, "range": "9.7 kJ/mol, 63% of their mean size", "signs": "agree"}, "of_which_zero_point_kJ_mol": 5.4, "entropy_at_298_K_J_mol_K": -189.0, "parting": ["Mo–Cl 2.38 Å, order 0.70", "Si–H 1.76 Å, order 0.32"], "forming": ["Mo–H 1.74 Å, order 0.57", "Si–Cl 2.50 Å, order 0.47"], "other_bonds_between_the_two": ["Mo–Si 3.14 Å, order 0.22"], "charge_on_the_first_reactants_atoms_e": -0.17, "spin_on_them": 0.99, "structure_Å": "Mo 0.00 0.00 0.00; Cl 0.44 -1.74 -1.42; Cl -1.05 0.42 2.10; Cl -1.98 0.51 -1.03; O 1.13 1.16 -0.25; C 2.28 0.11 2.78; H 2.89 -0.04 3.69; H 1.95 1.16 2.76; H 2.92 -0.07 1.90; Si 0.84 -1.05 2.84; H 0.68 -1.17 1.10; C 1.24 -2.85 2.55; H 1.93 -2.99 1.71; H 1.68 -3.28 3.47; H 0.32 -3.42 2.33; C 0.00 -1.00 4.51; H -0.96 -1.53 4.49; H -0.18 0.03 4.85; H 0.65 -1.51 5.23"}], "lowest_complexes_found": [{"what": "the reactants' complex", "enthalpy_over_the_free_reactants_at_298_K_kJ_mol": {"ωB97M-V": -52.9, "PW6B95-D3(BJ)": -53.6, "PBE0-D3(BJ)": -56.6, "r²SCAN-D4": -49.1, "range": "7.5 kJ/mol, 14% of their mean size", "signs": "agree"}, "entropy_at_298_K_J_mol_K": -172.7, "parting": ["Mo–Cl 2.30 Å, order 0.97", "Si–H 1.54 Å, order 0.57"], "forming": ["Mo–H 1.90 Å, order 0.31", "Si–Cl 3.50 Å, order 0.03"], "other_bonds_between_the_two": ["Mo–Si 3.25 Å, order 0.16"], "charge_on_the_first_reactants_atoms_e": -0.17, "spin_on_them": 0.99}]}], "rates": {"°C": [100, 200, 300, 400], "log10_rate_constant_cm3_per_molecule_and_s": {"ωB97M-V": [-18.5, -17.9, -17.5, -17.2], "PW6B95-D3(BJ)": [-18.7, -18.0, -17.6, -17.3], "PBE0-D3(BJ)": [-17.7, -17.3, -17.0, -16.7], "r²SCAN-D4": [-19.1, -18.4, -17.9, -17.5], "range": [1.4, 1.1, 0.9, 0.8]}, "ωB97M-V_log10_chance_per_collision": [-9.0, -8.4, -8.1, -7.8], "ωB97M-V_limited_at_300_°C_by": "a saddle", "ωB97M-V_tunnelling_factor_at_the_highest_saddle": [1.0, 1.0, 1.0, 1.0]}, "run_times": ["search over shapes, conformers and spins, with the learned potential OrbMol-v2, 4 runs (5 to 14 atoms): 16 to 29 s each on 4 vCPUs (AMD EPYC, Intel Xeon).", "ωB97X-D3(BJ) relaxations and vibrations, and single points in four functionals, in PySCF, 2 runs (5 atoms): 481 to 859 s each on 16 vCPUs (AMD EPYC).", "ωB97X-D3(BJ) relaxations and vibrations, and single points in four functionals, in PySCF (14 atoms): 213 s on 4 vCPUs (AMD EPYC).", "ωB97X-D3(BJ) relaxations and vibrations, and single points in four functionals, in PySCF (14 atoms): 279 s on 8 vCPUs (Intel Xeon).", "search for a reaction's path, with the learned potential OrbMol-v2, 2 runs (19 atoms): 408 to 831 s each on 16 vCPUs (AMD EPYC, Intel Xeon).", "ωB97X-D3(BJ) saddle search and vibrations, and single points in four functionals, in PySCF (19 atoms): 2,170 s on 16 vCPUs (Intel Xeon).", "ωB97X-D3(BJ) relaxation of a complex, its vibrations, and single points in four functionals, in PySCF (19 atoms): 2,626 s on 16 vCPUs (AMD EPYC).", "CCSD(T) in a triple-zeta basis, and MP2 in that and a quadruple-zeta one, in PySCF, 2 runs (5 to 14 atoms): 504 to 1,049 s each on 16 vCPUs (AMD EPYC).", "CCSD(T) in a triple-zeta basis, and MP2 in that and a quadruple-zeta one, in PySCF, 2 runs (5 to 14 atoms): 525 to 585 s each on 8 vCPUs (AMD EPYC, Intel Xeon)."]}